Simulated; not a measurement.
{"formula": "KAcW2O8", "space_group": "C2/m", "property": "Bader charges", "method": {"name": "r²SCAN, with Bader's analysis of the density", "program": "our DFT code", "known_error": "In our tests on over 100 crystals, our DFT code's and VASP's mean charges of an element differed by 0.01 e in the median, and by about 0.3 e at most, in perchlorates, where our DFT code's match a calculation with all the electrons."}, "notes": ["Sites are numbered by element in the order of the structure's list, and are given only where an element's atoms differ by 0.05 e or more.", "A Bader charge is not an oxidation state: in a salt it's usually smaller, and in an alloy it also counts how the atoms share the space.", "Our own script averages the atoms' charges, and gives any maximum of the density on a bond between two like atoms of a non-metal or metalloid to those atoms.", "The values leave out spin–orbit coupling.", "The remaining notes are on the crystal's structure and ground state.", "In a wide-gap oxide of Ti, V, Nb, Ta, Mo or W, the gap in r²SCAN is typically 0 to 15% below the measured edge of absorption, by our tests."], "caution": "The crystal's structure or ground state is in some doubt; see the notes after the results.", "values": {"mean_charges_e": {"K": 0.89, "Ac": 2.42, "W": 3.07, "O": -1.18}, "charges_of_unlike_sites_e": {"O1": -1.22, "O2": -1.27, "O3": -1.11, "O4": -1.13, "O5": -1.24}, "mean_basin_volumes_Å3": {"K": 20.1, "Ac": 21.0, "W": 9.1, "O": 15.2}}, "structure": {"cell": {"a": 10.57, "b": 11.166, "c": 7.696, "beta": 127.11}, "sites": [["K", "4i", 0.1949, 0, 0.5293], ["Ac", "4g", 0, 0.1997, 0], ["W", "4h", 0, 0.3392, 0.5], ["W", "4i", 0.2983, 0, 0.0579], ["O", "4i", 0.0807, 0, 0.8993], ["O", "4i", 0.4873, 0, 0.6592], ["O", "8j", 0.0473, 0.2415, 0.3652], ["O", "8j", 0.1756, 0.3777, 0.066], ["O", "8j", 0.2134, 0.3777, 0.7342]], "relaxed_in": "r²SCAN", "starting_structure": "a guess, made by putting other elements into another crystal's structure, and relaxing or resizing it with learned potentials"}, "ground_state": {"method": "r²SCAN", "program": "our DFT code", "energy_above_hull_meV_per_atom": 0, "magnetic_order": "none"}, "notes_on_the_results": {"notes": ["The remaining notes are on the crystal's structure and ground state.", "Learned potentials relaxed some other structures of this formula and put them higher, and DFT didn't calculate them, so one may still be lower."]}, "run_times": {"this_property": ["Our DFT code, r²SCAN single point with Bader charges (24 atoms, 120 k-points): 31 s on 16 vCPUs (Intel Xeon)."]}}